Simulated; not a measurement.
{"film": "amorphous In–Ga–Mg oxide (In:Ga:Mg = 1:1:1)", "defect": "an oxygen vacancy", "series": "Oxygen vacancies in amorphous In–Ga–Mg oxide (In:Ga:Mg = 1:1:1), from site to site", "method": "Plane-wave PAW DFT in our DFT code, at the one k-point (¼, ¼, ¼) and at the film's own fixed lattice. r²SCAN found the structures, with the middle of a smooth cutoff at 330 eV in the searches and then at 540 eV. HSE06, DD-PBE0 and HISS are single points at those structures, at 510 eV. DD-PBE0 has 1/ε∞ = 0.3 of exact exchange, by the film's calculated ε∞, and HISS is a double range-separated hybrid. An even number of electrons was relaxed without spin, and then tested for a lower magnetic state in r²SCAN, but in the hybrids only at saddles with a narrow gap. \"HSE06, relaxed\" is no single point, but has each structure converged again in HSE06. At each charge DFT relaxed starting structures about the site, and for a full shell that stayed there a learned potential proposed more. The lowest form at the site was taken, which needn't be the lowest in the cell. Where hops were searched, it then settled, step by step, into any lower minimum that it reaches with its electrons kept, either over less than 0.2 eV or, if that minimum is no hop away, by a way no higher than its lowest hop. Values are for the settled form unless they say otherwise. A vacancy lies at that O site of the perfect film which is left over when all O are matched to those by the least movement, so it can move while trapped electrons stay on some of the same metals. An ionised one often settles at another site, and its main level then includes that move. Annealing, which wasn't done, would let an ionised one find lower sites and the glass close up further about it, and so raise its levels. Where no other start held two electrons, some moved metals or an O by 1 to 3 Å to make room for them, and how fast such a form arises is unknown. A hop moves an O or H by over 1.5 Å to another site, or changes what an H is bonded to. It keeps any trapped electrons at every minimum and saddle on its way, and in r²SCAN has a barrier back of at least 0.15 eV. Its barrier is r²SCAN's highest saddle over the start, with no zero-point energy or correction for images. Where it has several, those within 0.1 eV of that one were tested too, and some lower ones, as where its prefactor is large. Its rate adds the waiting time over any of them that lengthens the wait by a quarter or more in some method. An untested one may still be the slowest. A rate is along that one way, and counts no time in any minimum but the start. A hop's end may fall further. A single hop may be undone, so these aren't the activation energies of diffusion. Climbing-image nudged elastic bands (NEBs) ran towards the likeliest neighbouring minima. A saddle was sought at each hump, and any that converged was relaxed down both sides, until saddles, or NEBs with no hump, joined the two ends, or a few rounds had run. The lowest hops found are given, with each sort of end in turn. Rates are from harmonic transition-state theory with quantum modes and no thermal expansion, times Skodje and Truhlar's tunnelling factor for a parabolic barrier. A prefactor is one saddle's rate divided by exp(−barrier/kT), so it includes the zero-point energy, which the barrier leaves out. Every method's rate has r²SCAN's prefactor, in which any other mode within 15 cm⁻¹ of zero counts as 15. The modes are the whole cell's, at the lower cutoff. Structures and charges are r²SCAN's. A metal counts as bonded to O and to H within 2.65 and 2.45 Å for In, 2.35 and 2.2 Å for Ga and 2.65 and 2.45 Å for Mg. A bond to O is broken or made if it passes that by 0.15 Å on both sides. Coordinates are in Å from the O, the vacant site, the H or the middle of two H.", "film's_making": "The film is modelled by 6 cubic and periodic cells of 154 atoms, with no surface and no hydrogen of their own. They're fully oxidised (In at +3, Ga at +3, Mg at +2), so no cation dopes them, and they have no carriers. A learned potential cooled each from a melt, at 30 K/ps from 1,900 to 700 K, at no pressure. Its cations began mixed at random, and cells so small can't show whether they would separate. r²SCAN relaxed the cells to zero pressure, though a cube keeps a shear stress, mostly of 1 to 2 GPa, and aged them: it put a vacancy (neutral, and +2) or a proton at each O, or a hydride beside each metal atom, relaxed, undid that and relaxed again, and kept forms that were over 0.04 eV lower with no O–O or metal–metal bond. A wider search can still find lower ones. A sputtered or ALD film isn't made so, and its structure may differ.", "known_errors": "A random sample of defects was repeated, across some tens of amorphous oxides of In or Sn with various other cations. At the same structures, 55 r²SCAN barriers differed in VASP by 0.04 eV (root mean square; 5% of their mean). Against the RPA at the same structures, 227 barriers differed by 14% of their mean in r²SCAN, 8% in HSE06, 7% in DD-PBE0 and 18% in HISS (root mean squares). On average r²SCAN's were 7% lower, and HISS's 7% higher. The following tests are of the same methods in amorphous In–Ga–Zn oxides, and not in this film. At 34 sites r²SCAN's search was repeated with twice the effort and another seed. Of their 50 lowest barriers, 37 stayed within 0.05 eV. The rest moved by a median of 24%, and three several-fold, mostly as the defect began in another form. At the full cutoff and with opposite finite differences, 12 hops' r²SCAN prefactors moved by 0.08 of a decade (root mean square; 20%), but the harmonic approximation itself wasn't tested. Converged again in cells eight times as large, in r²SCAN at the lower cutoff, 61 barriers moved by 0.10 eV (root mean square; 12% of their mean), and most where the defect rearranges the film widely. Nine more had saddles whose filled level lay over r²SCAN's conduction edge or within 0.3 eV of it, and at least four of those ionised. Even with their electrons kept at the defect, the nine fell by 25% on average (17% in HSE06 at those structures), and two by over 75%. ", "lab_check": "Nothing that this method gives for defects in this film has been checked against measurements. Against six measured amorphous oxides with Sn or Mg, HSE06's gaps were on average 31% too narrow, and HISS's and DD-PBE0's 12 and 15% off (root mean squares). What follows is of the same method in oxides of In, Ga and Zn alone. We found no measured barrier or rate that is known to be this defect's, so these values are unchecked. Models of films' anneals and transistors' drift that were built on like calculations have missed their tests against measurements.", "cell": {"atoms": "In22 Ga22 Mg22 O88", "side_Å": 12.46, "film's_density_g/cm³": 5.2}, "site": "cell 4, site 125 (InGa2Mg), an O that was chosen at random, apart from its cell's others", "charges": [{"charge": "+2", "start": {"vacant_O_site_in_the_perfect_film": {"its_metals_(and_how_many_O_each_has)": "Ga at 1.89 Å (4 O), Ga at 1.90 Å (4 O), In at 2.14 Å (5 O), Mg at 2.47 Å (6 O)", "Bader_charge_e": -1.37, "electron's_potential_energy_over_the_mean_at_O_eV": -0.85}}, "search": "12 relaxations at neighbouring places, 36 NEBs and 44 saddles", "hops": [{"hop": "the vacancy moves", "saddles_on_the_way": 3, "film's_change": {"furthest_move": "O by 2.10 Å", "move_over_0.5_Å": "6 O, 1 Mg, 1 Ga and 1 In", "bonds_broken": "2 In–O, 1 Ga–O and 5 Mg–O", "bonds_made": "3 In–O, 1 Ga–O and 1 Mg–O"}, "saddle": {"its_unstable_mode_moves_most": "O", "moving_O's_metals": "Mg at 1.94 Å (4 O), Mg at 1.94 Å (4 O), Mg at 1.97 Å (4 O), Mg at 2.61 Å (6 O)", "atoms_within_3.5_Å_of_the_moving_O_xyz": "O 0.00 0.00 0.00; Mg -0.55 1.08 -1.51; Mg 1.33 0.31 1.38; Mg -0.59 -1.75 -0.69; Mg -1.33 -0.99 2.01; O -0.33 -2.55 1.17; O -0.54 -0.29 -2.90; O 0.43 -0.19 3.12; O 1.31 2.19 2.02; O -2.20 2.10 -1.42; O 2.97 -0.45 -1.61; In 1.51 -0.93 -2.93; O -2.42 -2.19 -1.16; O 0.33 -2.75 -2.08; O -1.57 2.72 1.49", "imaginary_wavenumber_cm⁻¹": 40}, "end": {"metals_about_the_emptied_site": "InGaMg3"}, "end_over_the_start_eV": {"r²SCAN": -0.1, "HSE06": -0.21, "DD-PBE0": -0.28, "HISS": -0.34, "HSE06, relaxed": -0.21}, "barrier_eV": {"r²SCAN": 0.27, "HSE06": 0.19, "DD-PBE0": 0.14, "HISS": 0.12}, "barrier's_range_across_methods": {"eV": 0.15, "percent_of_their_mean": 87}, "zero-point_change_eV": 0.07, "other_saddles_that_slow_it": [{"over_r²SCAN's_highest_eV": {"r²SCAN": -0.01, "HSE06": 0.05, "DD-PBE0": 0.07, "HISS": 0.08}, "imaginary_wavenumber_cm⁻¹": 90, "zero-point_change_eV": 0.03, "prefactor_THz": {"100 °C": 0.12, "250 °C": 0.13, "400 °C": 0.14}}], "rates": {"100 °C": {"prefactor_THz": 0.0065, "log10_of_the_rate_per_second": {"r²SCAN": 6.2, "HSE06": 7.2, "DD-PBE0": 7.8, "HISS": 8.1}, "range_in_decades": 1.9}, "250 °C": {"prefactor_THz": 0.0085, "log10_of_the_rate_per_second": {"r²SCAN": 7.3, "HSE06": 8.1, "DD-PBE0": 8.5, "HISS": 8.7}, "range_in_decades": 1.4}, "400 °C": {"prefactor_THz": 0.0096, "log10_of_the_rate_per_second": {"r²SCAN": 7.9, "HSE06": 8.5, "DD-PBE0": 8.8, "HISS": 9.0}, "range_in_decades": 1.1}}, "notes": ["At the saddle, a run in relaxed HSE06 failed.", "Its rates count the other saddle given too, while the barrier and the prefactor beside them are those of r²SCAN's highest alone. A height over it is from single points at both saddles, as the search left them, with spin tested only at a narrow gap."]}, {"hop": "the vacancy moves", "saddles_on_the_way": 3, "film's_change": {"furthest_move": "O by 2.37 Å", "move_over_0.5_Å": "4 O, 2 Mg, 1 Ga and 1 In", "bonds_broken": "3 In–O and 1 Mg–O", "bonds_made": "4 In–O and 2 Mg–O"}, "saddle": {"its_unstable_mode_moves_most": "O", "moving_O's_metals": "Ga at 1.74 Å (4 O), Mg at 1.89 Å (5 O)", "atoms_within_3.5_Å_of_the_moving_O_xyz": "O 0.00 0.00 0.00; Ga -0.57 -0.73 -1.47; Mg 1.07 1.54 0.22; O 1.30 1.18 2.23; O 0.53 -2.27 -2.00; O -2.08 -1.75 -1.43; In 1.92 -2.40 -0.34; O 1.04 2.30 -1.90; O -0.53 0.06 -3.15; O 0.07 -3.28 0.57; O 3.08 1.42 0.28; O 0.26 3.45 0.30", "imaginary_wavenumber_cm⁻¹": 115}, "end": {"metals_about_the_emptied_site": "InGaMg2"}, "end_over_the_start_eV": {"r²SCAN": -0.87, "HSE06": -0.87, "DD-PBE0": -0.89, "HISS": -0.94, "HSE06, relaxed": -0.87}, "barrier_eV": {"r²SCAN": 0.42, "HSE06": 0.36, "DD-PBE0": 0.33, "HISS": 0.32, "HSE06, relaxed": 0.36}, "barrier's_range_across_methods": {"eV": 0.09, "percent_of_their_mean": 25}, "zero-point_change_eV": 0.06, "rates": {"100 °C": {"prefactor_THz": 0.013, "log10_of_the_rate_per_second": {"r²SCAN": 4.5, "HSE06": 5.3, "DD-PBE0": 5.7, "HISS": 5.7, "HSE06, relaxed": 5.2}, "range_in_decades": 1.2}, "250 °C": {"prefactor_THz": 0.016, "log10_of_the_rate_per_second": {"r²SCAN": 6.2, "HSE06": 6.7, "DD-PBE0": 7.0, "HISS": 7.1, "HSE06, relaxed": 6.7}, "range_in_decades": 0.9}, "400 °C": {"prefactor_THz": 0.018, "log10_of_the_rate_per_second": {"r²SCAN": 7.1, "HSE06": 7.6, "DD-PBE0": 7.8, "HISS": 7.8, "HSE06, relaxed": 7.5}, "range_in_decades": 0.7}}}, {"hop": "the vacancy moves", "saddles_on_the_way": 2, "at_the_highest": "a rearrangement on the way", "film's_change": {"furthest_move": "O by 1.60 Å", "move_over_0.5_Å": "6 O, 2 Ga, 3 Mg and 1 In", "bonds_broken": "3 In–O, 2 Ga–O and 4 Mg–O", "bonds_made": "4 In–O, 2 Ga–O and 2 Mg–O"}, "saddle": {"its_unstable_mode_moves_most": "Mg", "moving_O's_metals": "Ga at 1.81 Å (4 O), In at 2.06 Å (5 O), Mg at 2.55 Å (5 O)", "atoms_within_3.5_Å_of_the_moving_O_xyz": "O 0.00 0.00 0.00; Ga 1.66 -0.11 -0.71; In -0.87 1.72 -0.74; Mg -1.38 -1.88 1.04; O -2.71 -0.94 0.16; O -1.39 0.54 -2.53; O -0.25 -1.56 2.54; O 1.68 0.61 -2.45; O 3.00 0.20 0.43; O 2.44 -1.75 -1.38; In -2.71 -0.94 -1.83; O -0.64 3.32 0.80; Mg -3.18 0.59 1.31"}, "end": {"metals_about_the_emptied_site": "InGaMg"}, "end_over_the_start_eV": {"r²SCAN": -0.39, "HSE06": -0.42, "DD-PBE0": -0.47, "HISS": -0.53, "HSE06, relaxed": -0.41}, "barrier_eV": {"r²SCAN": 0.51, "HSE06": 0.45, "DD-PBE0": 0.43, "HISS": 0.39, "HSE06, relaxed": 0.43}, "barrier's_range_across_methods": {"eV": 0.11, "percent_of_their_mean": 26}, "notes": ["It has no rates, as the start or the saddle has another imaginary mode, or the saddle none."]}]}, {"charge": "0", "start": {"vacant_O_site_in_the_perfect_film": {"its_metals_(and_how_many_O_each_has)": "Ga at 1.89 Å (4 O), Ga at 1.90 Å (4 O), In at 2.14 Å (5 O), Mg at 2.47 Å (6 O)", "Bader_charge_e": -1.37, "electron's_potential_energy_over_the_mean_at_O_eV": -0.85}, "trapped_electrons": {"of_the_highest_filled_level": "In with 4 O has 23% (and gains 0.71 e), Ga with 3 O has 17% (and gains 0.50 e)", "closest_of_those_metals": "In–Ga at 2.58 Å, against 3.13 in the perfect film"}}, "search": "13 relaxations at neighbouring places, 17 NEBs and 21 saddles", "ionising": "It can give electrons to the conduction band. In r²SCAN the lowest such way found has its top 1.83 eV over the start. That is only an upper bound, and has no rate, since the band lies well over its true edge at this k-point.", "hops": [{"hop": "the vacancy moves", "saddles_on_the_way": 2, "film's_change": {"furthest_move": "O by 1.80 Å", "move_over_0.5_Å": "2 O, 1 Ga and 1 Mg", "bonds_broken": "2 In–O, 1 Ga–O and 1 Mg–O", "bonds_made": "2 Ga–O and 2 Mg–O"}, "saddle": {"its_unstable_mode_moves_most": "O", "moving_O's_metals": "Ga at 1.77 Å (3 O), Mg at 1.89 Å (5 O)", "atoms_within_3.5_Å_of_the_moving_O_xyz": "O 0.00 0.00 0.00; Ga -1.16 -0.37 -1.28; Mg 1.16 1.49 0.02; O 1.40 1.16 2.05; Ga -1.33 2.40 0.70; O -0.52 -0.15 -3.08; O 1.01 2.19 -2.05; O -2.19 -1.88 -1.35; In 1.92 -2.57 -0.37; O 0.12 3.36 0.11; O 0.09 -3.33 0.50; O 3.08 1.37 0.06", "imaginary_wavenumber_cm⁻¹": 189}, "end": {"trapped_electrons": {"of_the_highest_filled_level": "In with 3 O has 31% (and gains 0.91 e)"}, "metals_about_the_emptied_site": "InGaMg2"}, "end_over_the_start_eV": {"r²SCAN": 0.89, "HSE06": 0.86, "DD-PBE0": 0.93, "HISS": 1.14, "HSE06, relaxed": 0.85}, "barrier_eV": {"r²SCAN": 1.54, "HSE06": 1.53, "DD-PBE0": 1.57, "HISS": 1.7, "HSE06, relaxed": 1.52}, "barrier's_range_across_methods": {"eV": 0.17, "percent_of_their_mean": 11}, "zero-point_change_eV": 0.01, "rates": {"100 °C": {"prefactor_THz": 5.2, "log10_of_the_rate_per_second": {"r²SCAN": -8.1, "HSE06": -7.9, "DD-PBE0": -8.5, "HISS": -10.2, "HSE06, relaxed": -7.9}, "range_in_decades": 2.3}, "250 °C": {"prefactor_THz": 5.8, "log10_of_the_rate_per_second": {"r²SCAN": -2.1, "HSE06": -2.0, "DD-PBE0": -2.4, "HISS": -3.6, "HSE06, relaxed": -1.9}, "range_in_decades": 1.7}, "400 °C": {"prefactor_THz": 6.0, "log10_of_the_rate_per_second": {"r²SCAN": 1.3, "HSE06": 1.3, "DD-PBE0": 1.0, "HISS": 0.1, "HSE06, relaxed": 1.4}, "range_in_decades": 1.3}}, "notes": ["At the end, in r²SCAN, the highest filled level lies over the conduction edge or within 0.3 eV of it, so in a larger cell the band may take its electrons."]}], "notes": ["The search went on past any minimum in which its electrons stayed on the same two metals, or in the same lone pair of a Sn, Sb or Ge, and counted that as its own site."]}], "note_on_the_runs": "A run of rough relaxations has up to four, with the time of all and the steps of the longest.", "run_times": ["rough r²SCAN relaxations of a search, in our DFT code, 7 runs (153 atoms): 135 to 519 s each on 4 vCPUs (AMD EPYC).", "rough r²SCAN bands, with their saddles and descents, in our DFT code, 53 runs (153 atoms): 233 to 6,066 s each on 4 vCPUs (AMD EPYC, Intel Xeon).", "r²SCAN saddle search and single point, in our DFT code, 5 runs (153 atoms): 312 to 1,976 s each on 8 vCPUs (Intel Xeon).", "single points in HSE06, DD-PBE0, HISS, with the search for lower states, in our DFT code, 8 runs (153 atoms): 40 to 48 s each on one H100.", "r²SCAN relaxation and single point, in our DFT code, 4 runs (153 atoms): 264 to 585 s each on 8 vCPUs (Intel Xeon).", "HSE06 relaxation and single point, in our DFT code, 4 runs (153 atoms): 21 to 26 s each on one H100.", "the whole cell's rough r²SCAN force constants, by finite differences, in our DFT code, 8 runs (153 atoms): 145 to 166 s each on one H100.", "HSE06 saddle search and single point, in our DFT code, 3 runs (153 atoms): 29 to 36 s each on one H100.", "single points in r²SCAN, HSE06, DD-PBE0, HISS, with the search for lower states, in our DFT code, 4 runs (153 atoms): 39 to 45 s each on one H100."]}